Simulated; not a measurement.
{"property": "segregation of a dopant, solute or vacancy to a planar fault", "host": "Au", "host_structure": "fcc", "fault": "top of the slip by 1/6[1 1 -2] on (1 1 1)", "guest": "Mo on a site of Au", "series": ["Guests on sites of Au at the top of the slip by 1/6[1 1 -2] on (1 1 1) in fcc Au"], "definition": "A segregation energy is that of the cell with the guest at a site, less that with it at the reference, 10.8 Å from the fault's middle. A negative one means that the fault binds the guest. The crystal has slipped by 0.55 of the vector, where its energy is highest, so a negative one lowers the barrier to slip.", "method": "r²SCAN, with plane waves and PAW, in a fixed periodic cell of 108 sites, in which the faults lie 22 Å apart and the guest 10.1 Å from its images. The learned potential PET-MAD, which knows no charge, relaxed 15 starts, with the guest or its neighbours pushed off each site. r²SCAN relaxed every atom, from each ideal site, keeping each start's symmetry, with each atomic plane's centre held sideways. The plane waves faded out smoothly about a cutoff of 450 eV, with Gaussian smearing of 0.2 eV, and energies are taken to zero width. It was relaxed on 4×4×1 k-points, and its energy is on 6×6×2. The DFT code's search for lower electronic states ran on each final structure, on the coarser mesh, and included magnetic ones. PBEsol and RPBE repeated the main sites as single points on r²SCAN's structures, at 330 and 330 eV. The structures were scaled by 0.990 for PBEsol and 1.018 for RPBE, which brings the pure host to that functional's own volume. There is no spin–orbit coupling, and no vibration or temperature. Neighbours are listed out to 3.56 Å, or to 1.22 times the nearest one's distance if that is more.", "known_errors": "These segregation energies haven't been checked against measurements. Wider or longer cells, or denser k-meshes, moved the energies of ten substitutional solutes in nonmagnetic elemental metals by 0.005 eV (5%) on average, and at most by 0.02. Larger cells weren't tried in compounds. A search with three times the starts and no symmetry changed one of 13 cases drawn at random, none of them an interstitial, by over 0.01 eV. That was Ni in TiN, by 0.06, which can leave its site in several directions. A metal's expansion is an estimate, corrected by the finer mesh's stress and a guessed stiffness, and can differ by 0.05 Å from its relaxed structure's.", "doubts": ["Some of these results are doubtful; see the notes after them."], "segregation_energy_on_the_site_nearest_the_fault's_middle_eV": {"r2SCAN": 0.088, "PBEsol": 0.15, "RPBE": 0.099}, "agreement": "The methods agree on the sign. They span 0.062, or 55% of their mean size.", "lowest_site_near_the_fault": {"height_ang": -6.0, "segregation_energy_eV": {"r2SCAN": 0.007, "PBEsol": 0.011, "RPBE": 0.006}}, "sites": [{"height_ang": -1.23, "segregation_energy_eV": {"r2SCAN": 0.088, "PBEsol": 0.15, "RPBE": 0.099}, "r2SCAN": {"without_the_guest": {"neighbours_ang": "2 Au at 2.857, 6 Au at 2.916, 3 Au at 2.924, 1 Au at 3.462", "bader_charge_e": 0.0}, "neighbours_ang": "2 Au at 2.839, 4 Au at 2.893, 2 Au at 2.905, 3 Au at 2.913, 1 Au at 3.439, 1 Au at 3.548", "move_off_the_site_ang": 0.02, "bader_charge_e": 1.06, "moment_muB": 2.56, "segregation_on_the_coarser_mesh_eV": 0.06}}, {"height_ang": -3.62, "segregation_energy_eV": {"r2SCAN": 0.019, "PBEsol": 0.039, "RPBE": 0.021}, "r2SCAN": {"without_the_guest": {"neighbours_ang": "9 Au at 2.916, 3 Au at 2.924", "bader_charge_e": 0.0}, "neighbours_ang": "9 Au at 2.894, 3 Au at 2.900", "move_off_the_site_ang": 0.0, "bader_charge_e": 1.07, "moment_muB": 2.46, "segregation_on_the_coarser_mesh_eV": 0.005}}, {"height_ang": -6.0, "segregation_energy_eV": {"r2SCAN": 0.007, "PBEsol": 0.011, "RPBE": 0.006}, "r2SCAN": {"without_the_guest": {"neighbours_ang": "12 Au at 2.916", "bader_charge_e": 0.0}, "neighbours_ang": "12 Au at 2.894", "move_off_the_site_ang": 0.0, "bader_charge_e": 1.07, "moment_muB": 2.43, "segregation_on_the_coarser_mesh_eV": 0.008}}, {"height_ang": -8.38, "segregation_energy_eV": {"r2SCAN": 0.003}, "r2SCAN": {"without_the_guest": {"neighbours_ang": "12 Au at 2.916", "bader_charge_e": 0.0}, "neighbours_ang": "12 Au at 2.894", "move_off_the_site_ang": 0.0, "bader_charge_e": 1.07, "moment_muB": 2.43, "segregation_on_the_coarser_mesh_eV": 0.002}}, {"height_ang": -10.76, "role": "the reference", "stands_at_eV": 0.0, "r2SCAN": {"without_the_guest": {"neighbours_ang": "12 Au at 2.917", "bader_charge_e": 0.0}, "neighbours_ang": "12 Au at 2.894", "move_off_the_site_ang": 0.0, "bader_charge_e": 1.07, "moment_muB": 2.43}}], "change_in_the_fault's_energy_for_each_percent_of_those_sites_mJ_per_m2": {"about": "It's an estimate for dilute guests spread at random, with no segregation. One part sums the energies on the 6 atomic planes of Au nearest the fault, and is uncertain by about 0.7, from the reference alone. The other is from the fault's own stress, as each per cent changes the lattice by −0.001%, taken as alike along all axes.", "r2SCAN": 4.9, "its_parts": {"from_the_sites": 5.0, "from_the_lattice": 0.0}}, "relaxation_volume_at_the_reference_from_the_cell's_pressure_r2SCAN_ang3": 0.0, "clean_fault_r2SCAN": {"energy_mJ_per_m2": 76.1, "expansion_along_the_normal_ang": 0.09, "volume_for_each_site_ang3": 17.62}, "perfect_crystal_r2SCAN": {"space_group": "Fm-3m (225)", "unstrained_cell_to_which_the_indices_refer": {"a_ang": 4.124, "b_ang": 4.124, "c_ang": 4.124, "alpha": 90.0, "beta": 90.0, "gamma": 90.0}, "bulk_modulus_at_fixed_shape_and_sites_GPa": 154}, "structures_r2SCAN": {"about": "The atoms are those nearest the guest, in Å from it, with z along the fault's normal.", "cell_ang": [[8.749, -5.051, 0.0], [0.0, 10.103, 0.0], [0.802, 0.463, 21.524]], "at_a_height_of_-1.23_ang": ["Mo 0.000 0.000 0.000", "Au 0.790 -1.228 2.435", "Au -0.669 1.298 2.435", "Au 1.439 -2.507 -0.013", "Au -1.452 2.500 -0.013", "Au 1.444 2.509 -0.017", "Au 2.895 -0.004 -0.017", "Au -1.452 -2.516 -0.016", "Au -2.905 0.001 -0.016", "Au -1.450 -0.837 -2.383", "Au 1.442 -0.838 -2.388", "Au -0.005 1.668 -2.388", "Au -2.107 -1.217 2.430", "Au 2.241 1.294 2.427", "Au 2.927 1.690 -2.419", "Au -0.005 -3.387 -2.412", "Au -2.936 1.689 -2.412", "Au -0.660 -3.755 2.445", "Au -3.582 1.306 2.445", "Au 3.719 -1.225 2.446", "Au 0.798 3.834 2.446", "Au -0.659 -0.381 4.833", "Au 2.259 -3.750 2.436", "Au -2.118 3.832 2.436", "Au 4.366 2.521 -0.017", "Au -0.007 5.046 -0.013", "Au 4.367 -2.529 -0.013", "Au 2.904 -3.368 -2.403", "Au -1.465 4.199 -2.403", "Au -4.379 -0.840 -2.404"], "at_the_reference": ["Mo 0.000 0.000 0.000", "Au 1.446 -2.505 0.000", "Au -1.446 2.505 0.000", "Au 1.446 0.835 2.362", "Au -1.446 -0.835 -2.362", "Au -0.001 -1.671 2.363", "Au 1.448 -0.835 -2.363", "Au -1.448 0.835 2.363", "Au 0.001 1.671 -2.363", "Au 1.448 2.507 -0.001", "Au 2.895 0.001 -0.001", "Au -1.448 -2.507 0.001", "Au -2.895 -0.001 0.001", "Au 0.000 -3.391 -2.395", "Au 2.937 -1.695 2.395", "Au -2.937 1.695 -2.395", "Au 0.000 3.391 2.395", "Au 2.936 1.695 -2.396", "Au -2.936 -1.695 2.396", "Au 2.907 3.367 2.378", "Au -4.370 -0.834 -2.378", "Au 4.370 0.834 2.378", "Au -2.907 -3.367 -2.378", "Au 1.462 -4.201 2.380", "Au 2.907 -3.367 -2.380", "Au -2.907 3.367 2.380", "Au -1.462 4.201 -2.380", "Au 1.458 -0.842 4.757", "Au 0.000 -1.684 -4.757", "Au 0.000 1.684 4.757"]}, "notes_on_the_results": {"doubts": ["In PBEsol the largest moments at the main sites are 1.14, 1.45, 1.25 and 1.16 μB, unlike r²SCAN's, so its energies are of another magnetic state."]}, "run_times": ["r²SCAN relaxation of the perfect crystal, in the DFT code (1 atoms): 12 s on 8 vCPUs (AMD EPYC).", "r²SCAN single points of the perfect crystal, in the DFT code (9 atoms): 137 s on 8 vCPUs (AMD EPYC).", "r²SCAN relaxations and single points along a slip, in the DFT code, 2 runs (9 atoms): 99 to 1,285 s each on 16 vCPUs (AMD EPYC).", "a search of a guest's sites and forms on the learned potential PET-MAD (108 atoms): 55 s on 16 vCPUs (AMD EPYC).", "r²SCAN runs of the wide cell without a guest, in the DFT code, 2 runs (108 atoms): 193 to 742 s each on 16 vCPUs (AMD EPYC, AMD EPYC 9755).", "r²SCAN relaxation and single point of a guest at one site, in the DFT code, 5 runs (108 atoms): 3,604 to 9,967 s each on 16 vCPUs (AMD EPYC 9755, Intel Xeon, Intel Xeon 6975P-C, Intel Xeon Platinum 8259CL).", "PBEsol search for the perfect crystal's volume, in the DFT code (1 atoms): 5 s on 8 vCPUs (AMD EPYC).", "PBEsol single points on r²SCAN's structures, in the DFT code, 4 runs (108 atoms): 740 to 1,653 s each on 16 vCPUs (Intel Xeon, Intel Xeon 6975P-C, Intel Xeon Platinum 8375C).", "RPBE search for the perfect crystal's volume, in the DFT code (1 atoms): 5 s on 8 vCPUs (AMD EPYC).", "RPBE single points on r²SCAN's structures, in the DFT code, 4 runs (108 atoms): 754 to 1,694 s each on 16 vCPUs (Intel Xeon)."]}